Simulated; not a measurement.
{"film": "amorphous In–Ga–Zn oxide (In:Ga:Zn = 2:1:1)", "defect": "one F in place of an O", "series": "F atoms in place of O in amorphous In–Ga–Zn oxide (In:Ga:Zn = 2:1:1), from site to site", "method": "Plane-wave PAW DFT in our DFT code, at the one k-point (¼, ¼, ¼) and at the film's own fixed lattice. r²SCAN found the structures, with the middle of a smooth cutoff at 330 eV in the searches and then at 540 eV. HSE06, DD-PBE0 and HISS are single points at those structures, at 510 eV. DD-PBE0 has 1/ε∞ = 0.267 of exact exchange, by the film's calculated ε∞, and HISS is a double range-separated hybrid. An even number of electrons was relaxed without spin, and then tested for a lower magnetic state in r²SCAN, but not in the hybrids. \"HSE06, relaxed\" is no single point, but has each structure converged again in HSE06. At each charge DFT relaxed starting structures about the site. Where a first round of those gave a form of the wanted sort, with an even number of electrons, a learned potential proposed more. The lowest form of that sort was taken, which needn't be the lowest in the cell. Where hops were searched, it then settled, step by step, into any lower minimum that it reaches with its charge kept, either over less than 0.2 eV or, if that minimum is no hop away, by a way no higher than its lowest hop. The film wasn't annealed about it. At +1 it's the ion F⁻ at the chosen O's site, or within 2.5 Å of it. At −1, r²SCAN searched for a form that traps two further electrons on metals, of which one lies within 4.2 Å of that site or of the ion. Where there is none, or the level (+1/−1) lies over the conduction edge, it's a shallow donor as far as this search shows, and any such trap is at most metastable. Its starts had the ion at or beside its site, so that form and level are for an ion that has had no time to diffuse away. Parting into a neutral vacancy and a distant ion is often lower, and is estimated apart, where both were calculated. That adds the vacancy's formation energy to that of the added ion that is its cell's lowest in r²SCAN, with no interaction or barrier. Charge 0 wasn't searched, since all three traps of one electron that we tested gave it to the band in a larger cell. A hop moves the defect by over 1.5 Å, or changes which anions are bonded to each other. It keeps its charge all the way, and in r²SCAN has a barrier back of at least 0.15 eV. Ways on which the charge leaves for a band weren't aimed at, and don't count. A move of under 2.5 Å counts only if the ion both loses a metal and gains one. Changing places with an O was hardly searched. A hop may only cross the void that it's in, and leaving that can take several times as much, so the lowest doesn't show how mobile it is. Its hops were aimed at places between the film's atoms. Most leave its own site vacant, though an O may move in. Those by way of a second vacancy, which may be far lower, weren't searched. A hop's barrier is r²SCAN's highest saddle over the start, with no zero-point energy or correction for images. Where it has several, those within 0.1 eV of that one were tested too, and some lower ones, as where its prefactor is large. Its rate adds the waiting time over any of them that lengthens the wait by a quarter or more in some method. An untested one may still be the slowest. A rate is along that one way, and counts no time in any minimum but the start. A hop's end may fall further. A single hop may be undone, so these aren't the activation energies of diffusion. Climbing-image nudged elastic bands (NEBs) ran towards the likeliest neighbouring minima. A saddle was sought at each hump, and any that converged was relaxed down both sides, until saddles, or NEBs with no hump, joined the two ends, or a few rounds had run. The lowest hops found are given, with each sort of end in turn. Rates are from harmonic transition-state theory with quantum modes and no thermal expansion, times Skodje and Truhlar's tunnelling factor for a parabolic barrier. A prefactor is one saddle's rate divided by exp(−barrier/kT), so it includes the zero-point energy, which the barrier leaves out. Every method's rate has r²SCAN's prefactor, in which any other mode within 15 cm⁻¹ of zero counts as 15. The modes are the whole cell's, at the lower cutoff. Structures and charges are r²SCAN's. A way that was still unjoined after a few rounds of NEBs was dropped, unless those put it under every joined hop, in which case more were run. In, Ga and Zn count as bonded to O, F or N within 2.65, 2.35 and 2.5 Å, and to Cl within 0.35 more. Two anions are bonded within 2.1 Å, or 2.3 with Cl. A metal's count of O leaves out an added O₂. Its bond to O is broken or made if it passes that length by 0.15 Å on both sides.", "film's_making": "The film is modelled by 8 cubic, periodic and stoichiometric cells of 171 atoms, with no surface and no hydrogen of their own. A learned potential cooled each from a melt, at 10 K/ps from 1,900 to 700 K, at no pressure. r²SCAN relaxed the cells to zero pressure, though a cube keeps a shear stress of about 1 GPa, and aged them: it put a vacancy (neutral, and +2) or a proton at each O, or a hydride beside each metal atom, relaxed, undid that and relaxed again, and kept any form that was over 0.04 eV lower with no O–O or metal–metal bond. A wider search can still find lower ones. A sputtered or ALD film isn't made so, and its structure may differ.", "known_errors": "At 14 sites of seven such defects in two compositions, r²SCAN's search was repeated with about twice the starts and paths. Two, of F and Cl in an O's place, found lower starts and hadn't ended. Of the others' 14 lowest barriers, eight stayed within 0.05 eV, and six fell, by 3 to 23%, so a lower hop is often missed. Converged again in cells four times as large, in r²SCAN at the lower cutoff, 13 barriers moved by 0.06 eV (root mean square; 4% of their mean), and one of them by about 20%. Another, which moves 26 atoms, didn't converge there. At the same structures, 94 r²SCAN barriers, none of them O₂'s, differed in VASP by 0.05 eV (root mean square; 4% of their mean), and the oxide ion's by 9%. Against the RPA at the same structures, 131 barriers of F, Cl, N₂ and the oxide ion differed by 8% in r²SCAN, 4% in HSE06, 5% in DD-PBE0 and 14% in HISS (root mean squares, over their mean of 1.3 eV). These defects' prefactors weren't tested, and nor was the harmonic approximation.", "lab_check": "We know of no measured barrier or rate that is surely this defect's, so these values are unchecked.", "cell": {"atoms": "In36 Ga18 Zn18 O99", "side_Å": 13.0, "film's_density_g/cm³": 6.1}, "site": "cell 3, site 115 (In3Zn), an O that was chosen at random, apart from its cell's others", "charges": [{"charge": "+1", "start": {"it_is": "a fluoride ion", "its_anions": [{"atom": "F", "its_metals_(and_how_many_O_each_has)": "In at 2.22 Å (4 O), In at 2.30 Å (5 O), In at 2.39 Å (5 O), Zn at 2.46 Å (4 O)", "Bader_charge_e": -0.81}]}, "search": "18 relaxations at neighbouring places, 17 NEBs and 13 saddles, some of which may be the same", "hops": [{"hop": "F moves to another place", "its_move_Å": 2.39, "its_metals": {"kept": "In2", "lost": "InZn", "gained": "Zn"}, "from_its_site_at_the_start_and_the_end_Å": [0.1, 2.4], "an_O_ends_within_1_Å_of_where_it_was": true, "saddles_on_the_way": 2, "film's_change": {"furthest_move": "O by 3.03 Å", "move_over_0.5_Å": "3 O, 1 F, 2 In and 1 Zn", "bonds_broken": "6 In–O, 1 Ga–O and 1 Zn–O", "bonds_made": "6 In–O and 1 Zn–O"}, "saddle": {"its_unstable_mode_moves_most": "F", "its_anions": [{"atom": "F", "its_metals_(and_how_many_O_each_has)": "In at 2.11 Å (4 O), In at 2.23 Å (5 O), Zn at 2.49 Å (4 O)", "Bader_charge_e": -0.81}], "atoms_within_3.5_Å_of_the_moving_F_xyz": "F 0.00 0.00 0.00; In 0.16 1.69 1.26; In 0.08 -1.55 -1.60; Zn -2.48 0.11 0.21; O -1.94 -1.46 -0.77; O 2.03 -1.47 -0.88; O -1.80 1.95 0.33; O 2.03 0.67 1.77; In -1.14 -2.33 1.14; In 3.16 -0.59 0.57; O -0.45 0.94 3.16; O 0.42 -2.19 2.48; O -0.21 -3.30 -0.41; O 0.58 2.90 -1.58; O -2.66 -1.07 1.94", "imaginary_wavenumber_cm⁻¹": 77}, "end": {"it_is": "a fluoride ion", "its_anions": [{"atom": "F", "its_metals_(and_how_many_O_each_has)": "In at 2.17 Å (5 O), Zn at 2.22 Å (5 O), In at 2.36 Å (5 O)", "Bader_charge_e": -0.8}]}, "end_over_the_start_eV": {"r²SCAN": 0.92, "HSE06": 0.85, "DD-PBE0": 0.84, "HISS": 0.79, "HSE06, relaxed": 0.88}, "barrier_eV": {"r²SCAN": 1.8, "HSE06": 1.81, "DD-PBE0": 1.81, "HISS": 1.91, "HSE06, relaxed": 1.83}, "barrier's_range_across_methods": {"eV": 0.1, "percent_of_their_mean": 5}, "zero-point_change_eV": 0.0, "rates": {"100 °C": {"prefactor_THz": 14.0, "log10_of_the_rate_per_second": {"r²SCAN": -11.2, "HSE06": -11.4, "DD-PBE0": -11.3, "HISS": -12.6, "HSE06, relaxed": -11.6}, "range_in_decades": 1.4}, "250 °C": {"prefactor_THz": 15.0, "log10_of_the_rate_per_second": {"r²SCAN": -4.2, "HSE06": -4.3, "DD-PBE0": -4.3, "HISS": -5.2, "HSE06, relaxed": -4.5}, "range_in_decades": 1.0}, "400 °C": {"prefactor_THz": 15.0, "log10_of_the_rate_per_second": {"r²SCAN": -0.3, "HSE06": -0.4, "DD-PBE0": -0.4, "HISS": -1.1, "HSE06, relaxed": -0.6}, "range_in_decades": 0.8}}}], "barriers_of_the_other_hops_that_were_found,_in_r²SCAN_at_the_lower_cutoff_eV": [2.15, 2.65, 2.65, 2.84, 2.87], "notes": ["r²SCAN's search also met a minimum 0.22 eV under the start, with the defect 3.1 Å away and 4 of the atoms moved by over 0.5 Å."]}], "note_on_the_runs": "A run of rough relaxations has up to four, with the time of all and the steps of the longest.", "run_times": ["rough r²SCAN relaxations of a search, in our DFT code, 5 runs (171 atoms): 742 to 1,222 s each on 4 vCPUs (AMD EPYC, AMD EPYC 9755, Intel Xeon).", "rough r²SCAN bands, with their saddles and descents, in our DFT code, 17 runs (171 atoms): 291 to 6,145 s each on 4 vCPUs (AMD EPYC, AMD EPYC 9755, Intel Xeon).", "r²SCAN saddle search and single point, in our DFT code (171 atoms): 330 s on 8 vCPUs (AMD EPYC 9755).", "single points in HSE06, DD-PBE0, HISS, with the search for lower states, in our DFT code, 2 runs (171 atoms): 45 to 51 s each on one H100.", "HSE06 saddle search and single point, in our DFT code (171 atoms): 34 s on one H100.", "r²SCAN relaxation and single point, in our DFT code (171 atoms): 295 s on 8 vCPUs (AMD EPYC 9755).", "HSE06 relaxation and single point, in our DFT code (171 atoms): 23 s on one H100.", "the whole cell's rough r²SCAN force constants, by finite differences, in our DFT code, 2 runs (171 atoms): 206 to 209 s each on one H100."]}